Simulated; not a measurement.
{"material": "Fm-3m HfO₂(111) on P6₃/mmc InSe(0001)", "family": "junctions of semiconductors and insulators", "design": {"substrate": "InSe", "film": "HfO2 Fm-3m", "fit": 1}, "method": "One abrupt interface between two stoichiometric slabs in vacuum, at 0 K, with the film strained to the substrate. Indices are on the axes of each space group's standard setting. Each crystal was relaxed beforehand in r²SCAN+rVV10 in VASP. The learned potential PET-MAD ranked its faces and endings, and with D3 chose the arrangement, and but for magnetic metals and some other magnets set the film's thinning and inner displacements and each slab's far face, which DFT holds as they are. r²SCAN+rVV10 in our DFT code (PAW, 480 eV, dipole correction) relaxed up to 6 Å on each side of the interface, and the same atoms of each slab alone, for up to three pairs of endings. The values are those of the pair with the highest work of separation less the cost of its two cuts, which is the potential's less what the bare slabs gain in DFT. Band edges are those of the unstrained bulk crystals in HSE06, plus any spin–orbit shift from r²SCAN in VASP, lined up by the atoms' potentials in each slab's middle, and followed to the interface along any field there.", "check_against_measurements": {"summary": "The valence offsets were compared with published measurements on 103 pairs, whatever face was measured, and the conduction offsets on 40, many of them derived from measured gaps. They were 0.91 and 0.93 eV off (root mean square). Half of the valence offsets were within 0.38 eV, but 19 missed by over 1 eV, and the worst by 3.9 eV. Sorted afterwards, those with a face that is said to be made neutral by a partly filled plane, or with a warning of a field, did no better than predicting no change, and those with a gap of over 6 eV were about 1.2 eV off. The work and the dipole are unchecked. About a fifth of the library was added after this comparison: most of its magnets, ordered alloys and semimetals, every crystal of over 24 atoms, and those with Pr, Nd or a noble gas.", "properties": {"valence offset": {"bar": "missed, with a mean error in a change of 0.92 eV, against a bar of 0.35 and 1.76 for predicting no change", "least_change_taken_as_resolved": "0.95 eV"}, "conduction offset": {"bar": "missed, with a mean error in a change of 0.70 eV, against a bar of 0.35 and 1.42 for predicting no change", "least_change_taken_as_resolved": "0.95 eV"}}}, "known_limit": "Our DFT code often warns that a k-mesh, which is shifted off Γ, lacks the crystal's symmetry. For 107 bulk crystals with that warning, the HSE06 gaps were within 0.1 eV of VASP's. Its effect on the slabs is untested.", "warnings": ["Nothing tests how far the two crystals would react in time, or whether this interface could be grown. Other faces, endings or oxygen contents can give very different values."], "substrate": {"formula": "InSe", "space_group": "P6_3/mmc", "lattice_lengths_A": [4.026, 4.026, 16.911], "face": "(0001)", "cells_in_the_ending": 1, "outer_planes_before_relaxing": "Se, In at 1.3 Å", "on_the_relaxed_bare_face": "each element's outermost atom lies at a depth of 0.0 Å for Se and 1.3 Å for In", "hse06_gap_eV": 1.12, "r2scan_rvv10_gap_without_spin_orbit_coupling_eV": 0.81, "spin_orbit_coupling_included": true, "bare_ionisation_energy_eV": 5.69, "bare_electron_affinity_eV": 4.57}, "film": {"formula": "HfO2", "space_group": "Fm-3m", "lattice_lengths_A": [5.038, 5.038, 5.038], "face": "(111)", "cells_in_the_ending": 1, "outer_planes_before_relaxing": "O, Hf at 0.7 Å, O at 1.5 Å, O at 2.9 Å", "on_the_relaxed_bare_face": "each element's outermost atom lies at a depth of 0.0 Å for O and 0.8 Å for Hf", "note": "The lattice lengths are the unstrained crystal's, and the bare levels the strained film's.", "hse06_gap_eV": 5.43, "r2scan_rvv10_gap_without_spin_orbit_coupling_eV": 4.29, "spin_orbit_coupling_included": true, "bare_ionisation_energy_eV": 8.01, "bare_electron_affinity_eV": 2.57}, "fit": "4 cells of HfO₂(111) on 3 of InSe(0001), with [1-10] along [1-100], in 42.1 Å² and 120 atoms; the film is strained by −2.1% and −2.1% in the plane and +2.8% along its normal", "values": {"valence_offset_eV": -2.26, "conduction_offset_eV": 2.05, "work_of_separation_J_per_m2": 0.27, "shortest_distance_across_A": 3.21, "interface_dipole_eV": 0.06, "alignment": "straddling (type I), with the lower conduction edge in InSe and the higher valence edge in InSe"}, "standard_errors": {}, "definitions": {"valence_offset_eV": "The film's valence edge less the substrate's.", "conduction_offset_eV": "The film's conduction edge less the substrate's.", "work_of_separation_J_per_m2": "The energy to part the interface into two relaxed slabs, with the film still strained.", "shortest_distance_across_A": "The shortest distance between an atom of the substrate and one of the film.", "interface_dipole_eV": "How far joining raises the film's levels against the substrate's, from where a common vacuum level puts them."}, "search": ["the learned potential PET-MAD, with D3's dispersion, relaxed 32 placings, and has a work of separation of 0.28 J/m² for this one", "InSe ends, before relaxing and in one cell of its face, in Se, In at 1.3 Å", "HfO₂ ends, before relaxing and in one cell of its face, in O, Hf at 0.7 Å, O at 1.5 Å, O at 2.9 Å"], "other_endings": [], "bonding": "shortest distance across 3.21 Å (O–Se, the film's atom first); contacts within 1.17 times their covalent radii and 0.7 Å of both atoms' shortest: none", "structure": {"cell_A": [[0.0, 6.973, 0.0], [-6.038, -3.486, 0.0], [0.0, 0.0, 60.48]], "symbols": "Se In In Se Se In In Se Se In In Se Se In In Se Se In In Se Se In In Se Se In In Se Se In In Se Se In In Se O Hf O O Hf O O Hf O O Hf O O Hf O O Hf O O Hf O O Hf O O Hf O O Hf O O Hf O O Hf O O Hf O O Hf O O Hf O O Hf O O Hf O O Hf O O Hf O O Hf O O Hf O O Hf O O Hf O O Hf O O Hf O O Hf O O Hf O O Hf O", "substrate_atoms": 36, "positions_from_the_learned_potential_A": [[-4.02, 2.33, 7.86], [-2.01, 1.17, 9.13], [-2.01, 1.16, 11.93], [-4.03, 2.32, 13.2], [-2.01, 1.16, 16.32], [-4.03, 2.32, 17.59], [-4.03, 2.32, 20.38], [-2.01, 1.16, 21.65], [-4.03, 2.32, 24.78], [-2.01, 1.16, 26.06], [-2.03, 1.15, 28.87], [-4.06, 2.31, 30.09], [-6.03, -1.16, 7.86], [-4.02, -2.32, 9.13], [-4.03, -2.32, 11.93], [-6.04, -1.16, 13.2], [-4.03, -2.32, 16.32], [-6.04, -1.16, 17.59], [-6.04, -1.16, 20.38], [-4.03, -2.32, 21.65], [-6.04, -1.16, 24.78], [-4.03, -2.32, 26.05], [-4.04, 4.64, 28.84], [-6.04, -1.15, 30.09], [-2.01, -1.16, 7.86], [-6.03, 1.17, 9.13], [-6.04, 1.16, 11.93], [-2.01, 5.81, 13.2], [-6.04, 1.16, 16.32], [-2.01, 5.81, 17.59], [-2.01, 5.81, 20.38], [-6.04, 1.16, 21.65], [-2.01, 5.81, 24.78], [-0.0, 4.65, 26.04], [-0.01, 4.64, 28.82], [-2.01, 5.78, 30.1], [-1.22, 2.95, 52.62], [-2.23, 1.21, 51.78], [-0.22, 1.21, 51.02], [-2.23, 1.21, 49.6], [-0.22, 1.21, 48.83], [-1.22, 2.95, 48.07], [-0.22, 1.21, 46.6], [-1.22, 2.95, 45.83], [-2.23, 1.21, 45.07], [-1.22, 2.95, 43.61], [-2.23, 1.21, 42.84], [-0.22, 1.21, 42.08], [-2.23, 1.21, 40.62], [-0.22, 1.21, 39.86], [-1.22, 2.95, 39.09], [-0.22, 1.21, 37.62], [-1.22, 2.95, 36.86], [-2.22, 1.21, 36.08], [-1.22, 2.96, 34.67], [-2.23, 1.21, 33.93], [-0.22, 1.19, 33.08], [-1.22, -0.53, 52.62], [-2.23, 4.69, 51.78], [-0.22, 4.69, 51.02], [-2.23, 4.69, 49.6], [-0.22, 4.69, 48.83], [-1.22, -0.53, 48.07], [-0.22, 4.7, 46.6], [-1.22, -0.53, 45.83], [-2.23, 4.7, 45.07], [-1.22, -0.53, 43.61], [-2.23, 4.7, 42.84], [-0.22, 4.7, 42.08], [-2.23, 4.7, 40.62], [-0.22, 4.7, 39.86], [-1.22, -0.53, 39.09], [-0.21, 4.7, 37.62], [-1.22, -0.54, 36.87], [-2.23, 4.69, 36.09], [-1.22, -0.55, 34.67], [-2.23, 4.69, 33.91], [-0.2, 4.69, 33.05], [-4.24, 1.21, 52.62], [-5.25, -0.54, 51.78], [-3.24, -0.53, 51.02], [-5.25, -0.53, 49.6], [-3.24, -0.53, 48.83], [-4.24, 1.21, 48.07], [-3.24, -0.53, 46.6], [-4.24, 1.21, 45.83], [-5.25, -0.53, 45.07], [-4.24, 1.21, 43.61], [-5.25, -0.53, 42.84], [-3.24, -0.53, 42.08], [-5.25, -0.53, 40.62], [-3.24, -0.53, 39.86], [-4.24, 1.21, 39.09], [-3.24, -0.53, 37.62], [-4.24, 1.21, 36.87], [-5.25, -0.54, 36.08], [-4.24, 1.21, 34.68], [-5.24, -0.53, 33.91], [-3.24, -0.52, 33.06], [-4.24, -2.28, 52.62], [-5.25, 2.95, 51.78], [-3.24, 2.95, 51.02], [-5.25, 2.95, 49.6], [-3.24, 2.95, 48.83], [-4.24, -2.28, 48.07], [-3.24, 2.95, 46.6], [-4.24, -2.28, 45.83], [-5.25, 2.95, 45.07], [-4.24, -2.28, 43.61], [-5.25, 2.95, 42.84], [-3.24, 2.95, 42.08], [-5.25, 2.95, 40.62], [-3.24, 2.95, 39.86], [-4.24, -2.28, 39.09], [-3.24, 2.95, 37.62], [-4.24, -2.28, 36.86], [-5.25, 2.96, 36.08], [-4.23, -2.28, 34.66], [-5.25, 2.95, 33.92], [-3.22, 2.95, 33.08]], "relaxed_positions_A": [[-4.02, 2.33, 7.86], [-2.01, 1.17, 9.13], [-2.01, 1.16, 11.93], [-4.03, 2.32, 13.2], [-2.01, 1.16, 16.32], [-4.03, 2.32, 17.59], [-4.03, 2.32, 20.38], [-2.01, 1.16, 21.65], [-4.03, 2.32, 24.78], [-2.01, 1.16, 26.05], [-2.01, 1.16, 28.84], [-4.05, 2.31, 30.08], [-6.03, -1.16, 7.86], [-4.02, -2.32, 9.13], [-4.03, -2.32, 11.93], [-6.04, -1.16, 13.2], [-4.03, -2.32, 16.32], [-6.04, -1.16, 17.59], [-6.04, -1.16, 20.38], [-4.03, -2.32, 21.65], [-6.04, -1.16, 24.78], [-4.03, -2.32, 26.04], [-4.02, 4.65, 28.83], [-6.03, -1.14, 30.08], [-2.01, -1.16, 7.86], [-6.03, 1.17, 9.13], [-6.04, 1.16, 11.93], [-2.01, 5.81, 13.2], [-6.04, 1.16, 16.32], [-2.01, 5.81, 17.59], [-2.01, 5.81, 20.38], [-6.04, 1.16, 21.65], [-2.01, 5.81, 24.78], [-0.0, 4.65, 26.03], [-0.01, 4.65, 28.8], [-2.0, 5.8, 30.09], [-1.22, 2.95, 52.64], [-2.23, 1.2, 51.81], [-0.21, 1.21, 51.04], [-2.23, 1.21, 49.63], [-0.22, 1.21, 48.86], [-1.22, 2.95, 48.09], [-0.21, 1.21, 46.62], [-1.22, 2.95, 45.86], [-2.23, 1.21, 45.09], [-1.22, 2.95, 43.63], [-2.23, 1.21, 42.87], [-0.21, 1.21, 42.1], [-2.23, 1.21, 40.65], [-0.21, 1.21, 39.88], [-1.22, 2.95, 39.12], [-0.22, 1.21, 37.65], [-1.22, 2.95, 36.87], [-2.22, 1.21, 36.1], [-1.21, 2.96, 34.69], [-2.23, 1.21, 33.93], [-0.23, 1.19, 33.11], [-1.22, -0.54, 52.64], [-2.23, 4.69, 51.81], [-0.21, 4.69, 51.04], [-2.23, 4.69, 49.63], [-0.22, 4.69, 48.86], [-1.22, -0.54, 48.09], [-0.21, 4.69, 46.62], [-1.22, -0.54, 45.86], [-2.23, 4.69, 45.09], [-1.22, -0.54, 43.63], [-2.23, 4.69, 42.87], [-0.21, 4.69, 42.1], [-2.23, 4.69, 40.65], [-0.21, 4.69, 39.88], [-1.22, -0.54, 39.12], [-0.21, 4.7, 37.64], [-1.22, -0.54, 36.88], [-2.23, 4.69, 36.11], [-1.22, -0.55, 34.7], [-2.22, 4.69, 33.92], [-0.21, 4.7, 33.08], [-4.24, 1.21, 52.64], [-5.25, -0.54, 51.81], [-3.23, -0.54, 51.04], [-5.25, -0.54, 49.63], [-3.24, -0.54, 48.86], [-4.24, 1.21, 48.09], [-3.23, -0.54, 46.62], [-4.24, 1.21, 45.86], [-5.25, -0.54, 45.09], [-4.24, 1.21, 43.63], [-5.25, -0.54, 42.87], [-3.23, -0.54, 42.1], [-5.25, -0.54, 40.65], [-3.23, -0.54, 39.88], [-4.24, 1.21, 39.12], [-3.23, -0.53, 37.65], [-4.24, 1.21, 36.88], [-5.24, -0.54, 36.11], [-4.25, 1.21, 34.7], [-5.24, -0.53, 33.92], [-3.24, -0.52, 33.09], [-4.24, -2.28, 52.64], [-5.25, 2.95, 51.81], [-3.23, 2.95, 51.04], [-5.25, 2.95, 49.63], [-3.24, 2.95, 48.86], [-4.24, -2.28, 48.09], [-3.23, 2.95, 46.62], [-4.24, -2.28, 45.86], [-5.25, 2.95, 45.09], [-4.24, -2.28, 43.63], [-5.25, 2.95, 42.87], [-3.23, 2.95, 42.1], [-5.25, 2.95, 40.65], [-3.23, 2.95, 39.88], [-4.24, -2.28, 39.12], [-3.23, 2.95, 37.65], [-4.24, -2.28, 36.87], [-5.24, 2.96, 36.1], [-4.24, -2.27, 34.68], [-5.25, 2.95, 33.92], [-3.22, 2.95, 33.11]], "largest_force_eV_per_A": 0.064}, "run_times": ["structure search with the learned potential PET-MAD and D3 (120 atoms): 145 s on 16 vCPUs (Intel Xeon).", "r²SCAN+rVV10 potentials and edges of a bulk crystal in our DFT code, 2 runs (3 to 8 atoms): 7 to 8 s each on 16 vCPUs (Intel Xeon).", "HSE06 band edges of a bulk crystal in our DFT code, 2 runs (3 to 8 atoms): 8 to 14 s each on 16 vCPUs (Intel Xeon).", "r²SCAN+rVV10 relaxation of a slab in our DFT code, 3 runs (36 to 120 atoms): 54 to 848 s each on 16 vCPUs (AMD EPYC, Intel Xeon).", "r²SCAN+rVV10 single point of a slab in our DFT code, 3 runs (36 to 120 atoms): 30 to 186 s each on 16 vCPUs (AMD EPYC, Intel Xeon)."]}